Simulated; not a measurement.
{"formula": "LaAl6", "space_group": "P4/nbm", "property": "orbital make-up of the electronic states", "method": {"name": "r²SCAN, with Löwdin's projections of the states", "program": "our DFT code", "known_error": "In our tests on 61 crystals, our DFT code and VASP agreed within 0.05 eV on a centre and 1 point on a share nine times in ten, but another choice of orbitals often changes a share by 10 to 60% of itself, and typically moves a centre by 0.1 eV, or by 0.3 for an early metal's d and 0.7 for a metal's p."}, "notes": ["Our DFT code projects the states on free atoms' orbitals, made orthogonal by Löwdin's method, and our own script averages over energy, so counts and shares are approximate.", "A shell's centre is the mean energy of the middle 80% of its filled states, over all its element's atoms, and its marks are the means around their 10% and 90% points. Its count includes its share of the bonds, so a formally empty shell has one too.", "Energies are from the Fermi level, and states are counted down to −12 eV, or −17 for La 5d and Al 3p. A shell may have gaps between its marks, so its centre is a mean and needn't be a level. Weight in a distant band can pull a mark far out, and the centre too.", "Densities of states are of both spins, and are converged to about 5%, except beside narrow peaks and in dips. Those at the Fermi level are averaged over about 0.1 eV, so beside a steep edge they take in its tail.", "The rest of the states lies in shells that aren't named, such as most elements' outer s, or in no orbital, as between the atoms. Most metals' empty p shells aren't projected on, so their neighbours' counts and shares take in part of that weight.", "The d shell of La is wide enough to take in part of the neighbours' states, so its weight in the filled states and at the Fermi level can be too high.", "The f shell of La is empty in the free atom, so its count is mixed in from other states, and its weight in the filled states and at the Fermi level depends much on the projection."], "structure": {"origin_choice": 2, "cell": {"a": 5.998, "c": 8.013}, "sites": [["La", "2c", 0.75, 0.25, 0], ["Al", "4g", 0.25, 0.25, 0.1623], ["Al", "8m", 0.0653, 0.9347, 0.3543]], "relaxed_in": "r²SCAN", "starting_structure": "a guess, made by putting other elements into another crystal's structure, and relaxing or resizing it with learned potentials"}, "values": {"filled_shells": {"La 5d": {"electrons_per_atom": 2.5, "centre_eV": -2.25, "lower_mark_eV": -6.0, "upper_mark_eV": -0.5}, "La 4f": {"electrons_per_atom": 0.1, "centre_eV": -1.71, "lower_mark_eV": -4.4, "upper_mark_eV": -0.3}, "Al 3p": {"electrons_per_atom": 2.0, "centre_eV": -3.28, "lower_mark_eV": -7.3, "upper_mark_eV": -0.9}}, "states_at_the_fermi_level_per_eV_per_atom": 0.17, "mean_states_per_eV_per_atom_in_ranges_from_the_fermi_level": {"−1.5 to 0 eV": 0.42, "−0.3 to 0 eV": 0.17, "0 to 0.3 eV": 0.19, "0 to 1.5 eV": 0.48}, "shares_at_the_fermi_level_percent": {"Al 3p": 56, "La 5d": 21, "La 4f": 4, "the rest": 19}, "states_at_the_fermi_level_per_eV_per_atom_of_its_element": {"La 5d": 0.24, "La 4f": 0.051, "Al 3p": 0.11}}, "ground_state": {"method": "r²SCAN", "program": "our DFT code", "energy_above_hull_meV_per_atom": 70, "magnetic_order": "none"}, "notes_on_the_results": {"notes": ["Within 1.5 eV of the Fermi level the density of states, per eV and atom and averaged over about 0.1 eV, is highest (0.74) at +1.15 eV. Within 1.5 eV of the Fermi level it is lowest (0.12) at −0.05 eV."]}, "run_times": {"this_property": ["Our DFT code, r²SCAN single point with density of states (14 atoms, 180 k-points, 968-point k-mesh for the density of states): 13 s on 16 vCPUs (AMD EPYC)."]}}